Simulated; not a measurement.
{"material": "amorphous Si₆₆La₃₄ oxynitride with 6% N", "family": "silicate, aluminate and oxynitride glasses", "design": {"Al": 0, "Mg": 0, "Sr": 0, "La": 34, "Y": 0, "Sc": 0, "Ta": 0, "Ti": 0, "nitrogen": 6}, "nominal_atomic_percent": {"Si": 23.77, "La": 12.24, "O": 60.15, "N": 3.84}, "method": "One small cell of this glass, which a learned potential quenched from the melt. r²SCAN in the DFT code relaxed the atoms without spin, in a cell whose volume the potential had set, and HSE06 was run on the result. A gap lies between a cell's highest filled and lowest empty levels at Γ, so tail and defect states count. The formation energy is from the elements' crystals and O₂ and N₂ molecules, with no correction. The quench is many orders of magnitude faster than any real melt's, and the glass has no hydrogen or pores, so a deposited film may be denser or lighter. This composition may crystallise, unmix or lose nitrogen when it is really melted.", "check_against_measurements": "None of these values has been checked against measurements.", "atoms_in_the_cell": {"La": 11, "N": 3, "O": 50, "Si": 19}, "shows_crystalline_order": false, "formation_energy_ev_per_atom": -3.1, "r2scan_gap_ev": 3.83, "hse06_gap_ev": 4.975, "relaxation": {"converged": true, "steps": 5, "energy_change_ev": -0.124, "largest_force_left_ev_per_angstrom": 0.058}, "structure_from_the_learned_potential": {"cubic_cell_side_angstrom": 10.7, "positions_angstrom": {"La": [[10.632, 2.616, 1.007], [1.046, 6.273, 7.377], [8.91, 2.989, 8.035], [4.544, 5.049, 7.379], [3.684, 2.106, 2.029], [6.485, 10.285, 8.154], [10.059, 9.701, 6.131], [3.563, 5.797, 1.858], [5.352, 9.508, 1.864], [2.463, 10.687, 9.535], [3.062, 1.123, 6.129]], "N": [[9.66, 0.289, 3.695], [1.329, 9.353, 3.014], [7.097, 1.793, 4.209]], "O": [[2.392, 5.435, 5.703], [0.586, 7.872, 5.363], [3.112, 4.119, 3.414], [3.427, 8.085, 1.859], [9.759, 7.594, 7.623], [1.229, 1.404, 2.575], [5.36, 8.436, 6.279], [5.389, 5.638, 5.474], [1.377, 3.107, 5.133], [6.991, 4.398, 8.513], [4.492, 0.801, 3.86], [7.192, 7.302, 4.598], [10.451, 4.812, 3.984], [7.29, 4.704, 3.895], [5.613, 5.957, 10.174], [10.39, 0.809, 10.277], [5.497, 8.755, 10.259], [5.691, 0.96, 0.944], [4.746, 0.994, 9.206], [9.48, 6.746, 10.095], [7.248, 1.552, 9.451], [7.89, 4.832, 0.329], [1.959, 1.931, 8.1], [0.534, 9.977, 8.26], [5.427, 6.438, 2.889], [1.429, 6.718, 3.166], [10.304, 4.478, 6.653], [2.223, 2.542, 10.612], [3.358, 9.763, 7.282], [0.1, 3.462, 9.37], [8.6, 2.779, 2.64], [8.919, 9.356, 9.473], [5.537, 3.352, 10.413], [7.303, 7.518, 8.819], [5.623, 0.666, 6.249], [3.351, 7.159, 7.45], [3.234, 10.516, 1.304], [7.754, 9.274, 6.339], [7.406, 7.373, 0.78], [9.463, 2.595, 5.191], [0.998, 4.721, 1.591], [6.37, 9.803, 4.198], [3.852, 3.299, 5.876], [5.685, 3.355, 2.362], [1.214, 0.219, 5.084], [9.587, 6.264, 2.003], [1.537, 8.965, 0.153], [3.091, 8.285, 4.939], [9.126, 0.649, 7.833], [2.438, 4.544, 8.656]], "Si": [[2.741, 4.071, 4.97], [5.906, 0.686, 4.662], [6.691, 8.626, 5.34], [3.718, 8.393, 6.48], [7.016, 3.246, 3.202], [6.567, 4.564, 10.05], [1.721, 3.162, 9.155], [8.939, 7.793, 8.958], [9.958, 10.594, 9.048], [0.259, 5.637, 2.679], [2.246, 9.198, 1.559], [0.659, 0.2, 3.529], [8.802, 1.676, 3.95], [6.272, 5.971, 4.187], [6.383, 7.437, 10.175], [10.589, 3.79, 5.229], [8.639, 6.275, 0.71], [5.823, 1.712, 10.209], [1.624, 8.075, 4.156]]}}, "structure_relaxed_by_dft": {"cubic_cell_side_angstrom": 10.7, "positions_angstrom": {"La": [[10.636, 2.561, 1.029], [1.042, 6.265, 7.396], [8.931, 2.987, 8.027], [4.535, 5.049, 7.373], [3.681, 2.101, 2.018], [6.496, 10.314, 8.153], [10.053, 9.679, 6.103], [3.547, 5.78, 1.858], [5.352, 9.504, 1.887], [2.435, 10.641, 9.524], [3.024, 1.134, 6.143]], "N": [[9.668, 0.311, 3.62], [1.341, 9.352, 3.018], [7.096, 1.817, 4.199]], "O": [[2.387, 5.442, 5.71], [0.599, 7.871, 5.377], [3.14, 4.13, 3.414], [3.431, 8.075, 1.866], [9.737, 7.559, 7.619], [1.3, 1.391, 2.578], [5.361, 8.447, 6.275], [5.446, 5.652, 5.492], [1.399, 3.093, 5.099], [7.013, 4.386, 8.529], [4.478, 0.873, 3.89], [7.175, 7.355, 4.545], [10.455, 4.809, 3.983], [7.301, 4.74, 3.867], [5.606, 5.941, 10.183], [10.406, 0.772, 10.259], [5.489, 8.726, 10.284], [5.722, 0.948, 0.969], [4.764, 0.973, 9.242], [9.488, 6.743, 10.101], [7.269, 1.566, 9.482], [7.886, 4.831, 0.338], [1.95, 1.946, 8.115], [0.5, 9.942, 8.231], [5.402, 6.431, 2.89], [1.431, 6.714, 3.17], [10.357, 4.439, 6.653], [2.216, 2.554, 10.632], [3.357, 9.756, 7.272], [0.083, 3.462, 9.39], [8.583, 2.817, 2.621], [8.892, 9.343, 9.445], [5.542, 3.34, 10.425], [7.292, 7.486, 8.838], [5.621, 0.718, 6.27], [3.364, 7.159, 7.458], [3.251, 10.497, 1.277], [7.736, 9.314, 6.322], [7.397, 7.355, 0.795], [9.485, 2.586, 5.155], [0.982, 4.722, 1.587], [6.327, 9.845, 4.206], [3.856, 3.309, 5.882], [5.67, 3.382, 2.361], [1.187, 0.21, 5.084], [9.58, 6.256, 2.016], [1.529, 8.951, 0.16], [3.098, 8.278, 4.935], [9.097, 0.644, 7.829], [2.433, 4.551, 8.678]], "Si": [[2.747, 4.079, 4.974], [5.893, 0.73, 4.682], [6.671, 8.665, 5.325], [3.722, 8.386, 6.475], [7.007, 3.276, 3.191], [6.567, 4.556, 10.056], [1.715, 3.173, 9.17], [8.927, 7.774, 8.951], [9.94, 10.576, 9.033], [0.262, 5.631, 2.686], [2.249, 9.188, 1.557], [0.672, 0.207, 3.519], [8.801, 1.684, 3.902], [6.284, 5.994, 4.178], [6.373, 7.418, 10.191], [10.61, 3.771, 5.212], [8.642, 6.273, 0.717], [5.842, 1.696, 10.231], [1.634, 8.076, 4.163]]}}, "run_times": ["a learned potential's quench at 7 K/ps in LAMMPS, 4 melts to a run, 4 runs (397 to 400 atoms): 3,238 to 4,984 s each on 4 vCPUs (AMD EPYC).", "a learned potential's quench of 6 small cells in LAMMPS (78 atoms): 182 s on 4 vCPUs (AMD EPYC).", "r²SCAN relaxation, 6 runs (78 to 83 atoms): 31 to 148 s each on 16 vCPUs (AMD EPYC, Intel Xeon).", "r²SCAN single point, 6 runs (78 to 83 atoms): 9 to 14 s each on 16 vCPUs (AMD EPYC, Intel Xeon).", "HSE06 single point, 6 runs (78 to 83 atoms): 15 to 27 s each on 16 vCPUs (AMD EPYC, Intel Xeon)."]}